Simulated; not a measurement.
{"property": "segregation of a dopant, solute or vacancy to a planar fault", "host": "Ru", "host_structure": "hcp", "fault": "coherent twin boundary on (1 0 -1 1)", "guest": "S on a site of Ru", "series": ["Guests on sites of Ru at the coherent twin boundary on (1 0 -1 1) in hcp Ru"], "definition": "A segregation energy is that of the cell with the guest at a site, less that with it at the reference, 8.4 Å from the fault's middle. A negative one means that the fault binds the guest. The crystal is mirrored across the boundary.", "method": "r²SCAN, with plane waves and PAW, in a fixed periodic cell of 252 sites, in which the faults lie 19 Å apart and the guest 9.7 Å from its images. The learned potential PET-MAD, which knows no charge, relaxed 15 starts, with the guest or its neighbours pushed off each site. r²SCAN relaxed every atom, from each ideal site and from a form off it, keeping each start's symmetry. The plane waves faded out smoothly about a cutoff of 450 eV, with Gaussian smearing of 0.2 eV, and energies are taken to zero width. It was relaxed on 4×3×1 k-points, and its energy is on 7×6×1 (generalised). The DFT code's search for lower electronic states ran on each final structure, on the coarser mesh, and included magnetic ones. PBEsol and RPBE repeated the main sites as single points on r²SCAN's structures, at 360 and 360 eV. The structures were scaled by 0.996 for PBEsol and 1.011 for RPBE, which brings the pure host to that functional's own volume. There is no spin–orbit coupling, and no vibration or temperature. Neighbours are listed out to 3.22 Å, or to 1.22 times the nearest one's distance if that is more. As the guest left the centre of a far site, it was also pushed that way at each site where it had stayed at the centre, and the opposite way to its move at every site, and relaxed again.", "known_errors": "These segregation energies haven't been checked against measurements. Wider or longer cells, or denser k-meshes, moved the energies of ten substitutional solutes in nonmagnetic elemental metals by 0.005 eV (5%) on average, and at most by 0.02. Larger cells weren't tried in compounds. A search with three times the starts and no symmetry changed one of 13 cases drawn at random, none of them an interstitial, by over 0.01 eV. That was Ni in TiN, by 0.06, which can leave its site in several directions. A metal's expansion is an estimate, corrected by the finer mesh's stress and a guessed stiffness, and can differ by 0.05 Å from its relaxed structure's.", "doubts": ["Some of these results are doubtful; see the notes after them."], "segregation_energy_on_the_tighter_site_in_the_fault's_middle_plane_eV": {"r2SCAN": -1.056, "PBEsol": -1.099, "RPBE": -0.949}, "agreement": "The methods agree on the sign. They span 0.15, or 14% of their mean size.", "sites": [{"height_ang": 0.0, "segregation_energy_eV": {"r2SCAN": -1.056, "PBEsol": -1.099, "RPBE": -0.949}, "r2SCAN": {"without_the_guest": {"neighbours_ang": "2 Ru at 2.526, 4 Ru at 2.610, 2 Ru at 2.617, 1 Ru at 2.623, 2 Ru at 2.704", "bader_charge_e": 0.0}, "neighbours_ang": "1 Ru at 2.384, 2 Ru at 2.419, 1 Ru at 2.492, 2 Ru at 2.498, 1 Ru at 2.623, 1 Ru at 2.852, 2 Ru at 2.864, 1 Ru at 3.067", "move_off_the_site_ang": 0.35, "bader_charge_e": -0.61, "segregation_on_the_coarser_mesh_eV": -1.107}}, {"height_ang": 0.0, "segregation_energy_eV": {"r2SCAN": -0.03, "PBEsol": 0.011, "RPBE": -0.036}, "r2SCAN": {"without_the_guest": {"neighbours_ang": "2 Ru at 2.617, 1 Ru at 2.623, 2 Ru at 2.704, 4 Ru at 2.726, 4 Ru at 2.886", "bader_charge_e": 0.0}, "neighbours_ang": "1 Ru at 2.292, 2 Ru at 2.407, 1 Ru at 2.457, 1 Ru at 2.485, 2 Ru at 2.869, 2 Ru at 3.010, 1 Ru at 3.058", "move_off_the_site_ang": 0.57, "bader_charge_e": -0.53, "segregation_on_the_coarser_mesh_eV": -0.074}}, {"height_ang": -1.89, "segregation_energy_eV": {"r2SCAN": -0.328}, "r2SCAN": {"without_the_guest": {"neighbours_ang": "3 Ru at 2.609, 1 Ru at 2.675, 2 Ru at 2.685, 2 Ru at 2.704, 2 Ru at 2.716, 2 Ru at 2.726", "bader_charge_e": -0.01}, "neighbours_ang": "2 Ru at 2.330, 1 Ru at 2.360, 2 Ru at 2.442, 1 Ru at 2.818, 1 Ru at 2.828, 2 Ru at 3.032, 2 Ru at 3.165", "move_off_the_site_ang": 0.62, "bader_charge_e": -0.56, "segregation_on_the_coarser_mesh_eV": -0.365}}, {"height_ang": -8.07, "segregation_energy_eV": {"r2SCAN": 0.017}, "r2SCAN": {"without_the_guest": {"neighbours_ang": "6 Ru at 2.642, 6 Ru at 2.705", "bader_charge_e": 0.0}, "neighbours_ang": "2 Ru at 2.359, 2 Ru at 2.487, 2 Ru at 2.585, 2 Ru at 2.805, 1 Ru at 2.953, 1 Ru at 3.032, 2 Ru at 3.167", "move_off_the_site_ang": 0.49, "bader_charge_e": -0.57, "segregation_on_the_coarser_mesh_eV": 0.015}}, {"height_ang": -8.41, "role": "the reference", "stands_at_eV": 0.0, "r2SCAN": {"without_the_guest": {"neighbours_ang": "6 Ru at 2.643, 4 Ru at 2.702, 2 Ru at 2.705", "bader_charge_e": 0.0}, "neighbours_ang": "1 Ru at 2.334, 1 Ru at 2.357, 1 Ru at 2.519, 1 Ru at 2.533, 1 Ru at 2.551, 1 Ru at 2.557, 1 Ru at 2.766, 1 Ru at 2.845, 1 Ru at 2.981, 1 Ru at 2.992, 1 Ru at 3.154, 1 Ru at 3.192", "move_off_the_site_ang": 0.49, "bader_charge_e": -0.56}}], "relaxation_volume_at_the_reference_from_the_cell's_pressure_r2SCAN_ang3": 1.5, "clean_fault_r2SCAN": {"energy_mJ_per_m2": 589, "expansion_along_the_normal_ang": 0.06, "volume_for_each_site_ang3": 13.55}, "perfect_crystal_r2SCAN": {"space_group": "P6_3/mmc (194)", "unstrained_cell_to_which_the_indices_refer": {"a_ang": 2.704, "b_ang": 2.704, "c_ang": 4.263, "alpha": 90.0, "beta": 90.0, "gamma": 120.0}, "bulk_modulus_at_fixed_shape_and_sites_GPa": 338}, "structures_r2SCAN": {"about": "The atoms are those nearest the guest, in Å from it, with z along the fault's normal.", "cell_ang": [[0.0, -9.727, 0.0], [9.465, 4.864, 0.0], [0.0, 0.0, 37.078]], "at_a_height_of_0.0_ang": ["S 0.000 0.000 0.000", "Ru 2.384 -0.001 0.000", "Ru -0.354 -1.058 -2.146", "Ru -0.354 -1.058 2.146", "Ru 0.996 -2.285 0.000", "Ru 1.047 1.214 1.915", "Ru 1.047 1.214 -1.915", "Ru -0.355 2.599 0.000", "Ru -1.696 -2.293 0.000", "Ru -1.756 1.207 -1.914", "Ru -1.756 1.207 1.914", "Ru -3.067 -0.010 0.000", "Ru 2.368 -1.100 -2.289", "Ru 2.367 -1.101 2.289", "Ru 2.372 2.624 0.000", "Ru -3.055 -1.094 -2.275", "Ru -3.056 -1.094 2.275", "Ru -3.056 2.609 0.000", "Ru -0.347 -3.666 -1.870", "Ru -0.347 -3.666 1.870", "Ru 3.722 1.187 -1.886", "Ru 3.722 1.187 1.886", "Ru 3.719 -2.248 0.000", "Ru 1.004 0.032 -4.289", "Ru 1.004 0.031 4.289", "Ru 1.008 3.775 -2.278", "Ru 1.007 3.775 2.278", "Ru -0.344 2.283 -3.967", "Ru -0.344 2.283 3.967", "Ru -1.691 0.029 -4.285"], "at_the_reference": ["S 0.000 0.000 0.000", "Ru -0.982 -1.020 1.856", "Ru -2.342 0.127 -0.239", "Ru 0.414 1.247 2.150", "Ru 0.414 -2.497 0.090", "Ru -0.931 2.373 0.091", "Ru -0.926 -1.355 -1.960", "Ru 1.807 -1.009 1.835", "Ru -0.947 1.289 -2.354", "Ru 1.772 2.395 0.099", "Ru 1.775 -1.375 -1.978", "Ru 3.141 0.134 -0.250", "Ru 1.784 1.268 -2.323", "Ru -2.303 1.260 2.163", "Ru -2.300 -2.505 0.094", "Ru 3.111 1.248 2.144", "Ru 3.113 -2.478 0.091", "Ru 0.420 -0.234 -4.002", "Ru 0.419 3.502 -1.957", "Ru -3.657 -0.998 1.814", "Ru 0.408 3.851 1.794", "Ru 0.414 -3.590 -2.292", "Ru -0.954 0.116 4.209", "Ru -0.950 -3.627 2.157", "Ru -3.655 2.377 0.101", "Ru -3.652 -1.362 -1.958", "Ru 0.401 -2.142 3.871", "Ru -3.642 1.258 -2.297", "Ru 1.758 0.118 4.204", "Ru 1.756 -3.621 2.155"]}, "notes_on_the_results": {"doubts": ["The guest lies 0.49 Å off its site at the reference, and not every direction was tried at each site. "]}, "run_times": ["r²SCAN relaxation of the perfect crystal, in the DFT code (2 atoms): 19 s on 8 vCPUs (AMD EPYC).", "a search of a boundary's structures on the learned potential PET-MAD (36 atoms): 39 s on 16 vCPUs (Intel Xeon).", "r²SCAN relaxation of a fault, with single points of it and of the perfect crystal, in the DFT code (36 atoms): 875 s on 16 vCPUs (AMD EPYC).", "a search of a guest's sites and forms on the learned potential PET-MAD (252 atoms): 163 s on 16 vCPUs (AMD EPYC).", "r²SCAN runs of the wide cell without a guest, in the DFT code, 2 runs (252 atoms): 999 to 3,319 s each on 16 vCPUs (AMD EPYC 9755, Intel Xeon).", "r²SCAN relaxation and single point of a guest at one site, in the DFT code, 10 runs (252 atoms): 3,237 to 12,360 s each on 32 vCPUs (AMD EPYC, AMD EPYC 9755, Intel Xeon).", "r²SCAN relaxation and single point of a guest at one site, in the DFT code, 5 runs (252 atoms): 139 to 175 s each on one H100.", "PBEsol search for the perfect crystal's volume, in the DFT code (2 atoms): 7 s on 8 vCPUs (AMD EPYC).", "PBEsol single points on r²SCAN's structures, in the DFT code, 3 runs (252 atoms): 54 to 72 s each on one H100.", "RPBE search for the perfect crystal's volume, in the DFT code (2 atoms): 9 s on 8 vCPUs (AMD EPYC).", "RPBE single points on r²SCAN's structures, in the DFT code, 3 runs (252 atoms): 52 to 55 s each on one H100."]}